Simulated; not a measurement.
{"material": "I4/mcm Co₂B(101) on R-3m SrZrN₂(10-14)", "family": "metals on semiconductors and insulators", "design": {"substrate": "SrZrN2", "film": "Co2B", "fit": 1}, "method": "One abrupt interface between two stoichiometric slabs in vacuum, at 0 K, with the film strained to the substrate. Indices are on the axes of each space group's standard setting. Each crystal was relaxed beforehand in r²SCAN+rVV10 in VASP. The learned potential PET-MAD ranked its faces and endings, and with D3 chose the arrangement, and but for magnetic metals and some other magnets set the film's thinning and inner displacements and each slab's far face, which DFT holds as they are. r²SCAN+rVV10 in our DFT code (PAW, 480 eV, dipole correction) relaxed up to 6 Å on each side of the interface, and the same atoms of each slab alone, for up to three pairs of endings. The values are those of the pair with the highest work of separation less the cost of its two cuts, which is the potential's less what the bare slabs gain in DFT. Band edges are those of the unstrained bulk crystals in HSE06, plus any spin–orbit shift from r²SCAN in VASP, lined up by the atoms' potentials in each slab's middle, and followed to the interface along any field there.", "check_against_measurements": {"summary": "The barriers were compared with published measurements on 249 pairs, whatever face was measured and with a pair's two barriers related by its measured gap, and were 0.45 eV off for electrons and 0.53 for holes (root mean square), with the largest misses on wide gaps. Their differences between two substrates under one metal beat predicting none, though for electrons only narrowly without the gaps of over 5 eV, but those between two metals on one substrate didn't: they were 0.44 eV off against 0.38, though 70% of those measured at 0.2 eV or more had the right sign. The works were compared with those of 62 pairs, mostly from liquid drops on ceramics or glass and then raised by 28% (the median by which the solid metals' calculated surface energies exceed their liquids' measured surface tensions), and were 0.76 J/m² too high on average, most of all on nitrides, SiC and diamond, and their differences were worse than predicting none (1.04 against 0.54 J/m²). The dipole is unchecked. Where two metals' barriers were calculated to differ by 0.65 eV or more, the measured difference was typically a third of that, so a ranking of metals is the calculation's, and may not hold in real contacts. The 25 electron barriers that were calculated at 0.6 eV or less, with 1.5 eV or more for holes, were 0.5 eV too low on average. About a fifth of the library was added after this comparison: most of its magnets, ordered alloys and semimetals, every crystal of over 24 atoms, and those with Pr, Nd or a noble gas. Eleven electron barriers with those metals, seven of them Cr's, were then 0.77 eV off, or 0.43 without Cr on BN, which was 2.2 eV too low. Three more were stopped unfinished.", "properties": {"electron barrier": {"bar": "missed, with an error in a change of substrate of 0.63 eV, against a bar of 0.40 and 1.31 for predicting no change", "least_change_taken_as_resolved": "0.65 eV"}, "hole barrier": {"bar": "missed, with an error in a change of substrate of 0.80 eV, against a bar of 0.40 and 1.71 for predicting no change", "least_change_taken_as_resolved": "0.8 eV"}}, "failed": {"a barrier's change between two metals on one substrate": "an error of 0.44 eV, against a bar of 0.40 and 0.38 for predicting no change", "work of separation": "an error in a change of 1.04 J/m², against a bar of 0.45 and 0.54 for predicting no change"}}, "known_limit": "Against measurements of liquid metals on crystals with a gap, this method's works of separation did worse than predicting no change. They are those of ideal, clean faces, and can be many times the measured ones, above all on diamond, SiC and nitrides. Our DFT code often warns that a k-mesh, which is shifted off Γ, lacks the crystal's symmetry. For 107 bulk crystals with that warning, the HSE06 gaps were within 0.1 eV of VASP's. Its effect on the slabs is untested.", "warnings": ["Nothing tests how far the two crystals would react in time, or whether this interface could be grown. Other faces, endings or oxygen contents can give very different values."], "caution": "Some of these results are doubtful; see the notes after them.", "substrate": {"formula": "SrZrN2", "space_group": "R-3m", "lattice_lengths_A": [3.37, 3.37, 17.731], "face": "(10-14)", "cells_in_the_ending": 1, "outer_planes_before_relaxing": "SrZrN, N at 0.3 Å, SrZrN at 2.5 Å, N at 2.8 Å", "on_the_relaxed_bare_face": "each element's outermost atom lies at a depth of 0.0 Å for Sr, 0.2 Å for N and 0.4 Å for Zr", "hse06_gap_eV": 1.15, "r2scan_rvv10_gap_without_spin_orbit_coupling_eV": 0.6, "spin_orbit_coupling_included": true, "bare_ionisation_energy_eV": 3.5, "bare_electron_affinity_eV": 2.35}, "film": {"formula": "Co2B", "space_group": "I4/mcm", "lattice_lengths_A": [4.914, 4.914, 4.244], "face": "(101)", "cells_in_the_ending": 1, "outer_planes_before_relaxing": "CoB, Co at 0.5 Å, CoB at 1.7 Å, Co at 2.1 Å", "on_the_relaxed_bare_face": "each element's outermost atom lies at a depth of 0.0 Å for Co and 0.3 Å for B", "note": "The lattice lengths are the unstrained crystal's, and the bare levels the strained film's.", "bare_work_function_eV": 4.59}, "fit": "3 cells of Co₂B(101) on 2 of SrZrN₂(10-14), with [10-1] along [1-210], in 47.7 Å² and 143 atoms; the film is strained by +3.8% and −4.0% in the plane and +0.1% along its normal", "values": {"electron_barrier_eV": 0.07, "hole_barrier_eV": 1.08, "work_of_separation_J_per_m2": 2.26, "shortest_distance_across_A": 1.93, "interface_dipole_eV": 2.16}, "standard_errors": {"electron_barrier_eV": 0.2, "hole_barrier_eV": 0.2, "interface_dipole_eV": 0.2}, "definitions": {"electron_barrier_eV": "The substrate's conduction edge less the Fermi level.", "hole_barrier_eV": "The Fermi level less the substrate's valence edge.", "work_of_separation_J_per_m2": "The energy to part the interface into two relaxed slabs, with the film still strained.", "shortest_distance_across_A": "The shortest distance between an atom of the substrate and one of the film.", "interface_dipole_eV": "How far joining raises the film's levels against the substrate's, from where a common vacuum level puts them.", "standard_errors": "Rough allowances for tied endings, a field in a slab, charge in r²SCAN's bands or a semimetal's gap on the k-mesh. They aren't statistical, and leave out the method's own error."}, "search": ["the learned potential PET-MAD, with D3's dispersion, relaxed 32 placings, and has a work of separation of 1.80 J/m² for this one", "SrZrN₂ ends, before relaxing and in one cell of its face, in SrZrN, N at 0.3 Å, SrZrN at 2.5 Å, N at 2.8 Å", "Co₂B ends, before relaxing and in one cell of its face, in CoB, Co at 0.5 Å, CoB at 1.7 Å, Co at 2.1 Å", "the potential has no spin, and was given Ni in place of Co", "in the search, ferromagnetic Co₂B kept its bulk's structure throughout"], "other_endings": [], "bonding": "shortest distance across 1.93 Å (Co–N, the film's atom first); contacts within 1.17 times their covalent radii and 0.7 Å of both atoms' shortest: Co–N 8.4 per nm² at 1.93–2.10 Å, B–Zr 2.1 per nm² at 2.51 Å, B–Sr 4.2 per nm² at 2.64–3.05 Å, Co–Sr 6.3 per nm² at 2.77–2.95 Å", "structure": {"cell_A": [[-6.739, 0.0, 0.0], [-3.37, -7.076, 0.0], [0.0, 0.0, 48.0]], "symbols": "N Sr Zr N N Sr Zr N N Sr Zr N N Sr Zr N N Sr Zr N N Sr Zr N N Sr Zr N N Sr Zr N N Sr Zr N N Sr Zr N N Sr Zr N N Sr Zr N N Sr Zr N N Sr Zr N N Sr Zr N N Sr Zr N N Sr Zr N N Sr Zr N N Sr Zr N N Sr Zr N Co B Co Co B Co Co B Co Co B Co Co B Co Co B Co Co B Co Co B Co Co B Co Co B Co Co B Co Co B Co Co B Co Co B Co Co B Co Co B Co Co B Co Co B Co Co B Co Co B Co Co B Co", "substrate_atoms": 80, "positions_from_the_learned_potential_A": [[-3.38, -5.33, 7.02], [-5.05, -0.34, 6.8], [-5.05, -3.89, 7.23], [-3.38, -2.31, 7.24], [-5.06, -3.76, 9.31], [-3.37, -5.8, 9.47], [-3.37, -2.16, 9.43], [-5.06, -0.7, 9.6], [-3.37, -2.14, 11.73], [-5.05, -4.16, 11.89], [-5.05, -0.62, 11.89], [-3.37, -6.17, 12.05], [-5.05, -0.54, 14.17], [-3.37, -2.55, 14.33], [-3.37, -6.09, 14.33], [-5.05, -4.57, 14.49], [-3.37, -6.01, 16.6], [-5.05, -0.95, 16.76], [-5.05, -4.49, 16.76], [-3.37, -2.96, 16.93], [-5.05, -4.4, 19.04], [-3.37, -6.42, 19.2], [-3.37, -2.88, 19.2], [-5.05, -1.36, 19.36], [-3.37, -2.8, 21.48], [-5.05, -4.81, 21.64], [-5.05, -1.28, 21.64], [-3.37, -6.83, 21.8], [-5.05, -1.2, 23.92], [-3.37, -3.21, 24.08], [-3.37, -6.75, 24.08], [-5.05, -5.22, 24.24], [-3.39, -6.67, 26.34], [-5.08, -1.58, 26.57], [-5.04, -5.14, 26.5], [-3.4, -3.6, 26.64], [-5.06, -5.05, 28.76], [-3.28, -0.02, 28.85], [-6.79, -3.64, 28.9], [-4.99, -1.98, 29.2], [-6.75, -5.33, 7.02], [-1.68, -0.34, 6.8], [-8.42, -3.89, 7.23], [-6.75, -2.31, 7.24], [-8.43, -3.76, 9.31], [-6.74, -5.8, 9.47], [-6.74, -2.16, 9.43], [-1.69, -0.7, 9.6], [-6.74, -2.14, 11.73], [-8.42, -4.16, 11.89], [-1.68, -0.62, 11.89], [-6.74, -6.17, 12.05], [-1.68, -0.54, 14.17], [-6.74, -2.55, 14.33], [-6.74, -6.09, 14.33], [-8.42, -4.57, 14.49], [-6.74, -6.01, 16.6], [-1.68, -0.95, 16.76], [-8.42, -4.49, 16.76], [-6.74, -2.96, 16.93], [-8.42, -4.4, 19.04], [-6.74, -6.42, 19.2], [-6.74, -2.88, 19.2], [-1.68, -1.36, 19.36], [-6.74, -2.8, 21.48], [-8.42, -4.81, 21.64], [-1.68, -1.28, 21.64], [-6.74, -6.83, 21.8], [-1.68, -1.2, 23.92], [-6.74, -3.21, 24.08], [-6.74, -6.75, 24.08], [-8.42, -5.22, 24.24], [-6.73, -6.68, 26.3], [-1.67, -1.61, 26.54], [-8.42, -5.16, 26.5], [-6.72, -3.6, 26.67], [-8.37, -5.1, 28.6], [-3.38, -6.96, 29.03], [-3.39, -3.55, 28.89], [-1.69, -2.18, 29.04], [-2.94, -0.43, 41.2], [-1.57, -2.0, 40.94], [-3.57, -2.79, 40.67], [-8.24, -3.56, 39.59], [-6.87, -2.0, 39.33], [-2.13, -1.2, 39.07], [-3.43, -2.79, 37.98], [-5.43, -2.0, 37.72], [-7.43, -2.79, 37.46], [-2.0, -1.2, 36.38], [-3.99, -2.0, 36.11], [-2.62, -3.56, 35.85], [-7.3, -2.79, 34.77], [-2.56, -2.0, 34.51], [-4.56, -2.79, 34.24], [-2.49, -3.56, 33.16], [-1.12, -2.0, 32.9], [-3.12, -1.2, 32.64], [-4.42, -2.79, 31.55], [-6.42, -2.0, 31.29], [-1.68, -2.79, 31.03], [-6.31, -2.79, 41.2], [-4.94, -4.36, 40.94], [-6.94, -5.15, 40.67], [-4.87, -5.92, 39.59], [-3.5, -4.36, 39.33], [-5.5, -3.56, 39.07], [-6.8, -5.15, 37.98], [-8.8, -4.36, 37.72], [-4.06, -5.15, 37.46], [-5.36, -3.56, 36.38], [-7.36, -4.36, 36.11], [-5.99, -5.92, 35.85], [-3.93, -5.15, 34.77], [-5.92, -4.36, 34.51], [-7.92, -5.15, 34.24], [-5.86, -5.92, 33.16], [-4.49, -4.36, 32.9], [-6.49, -3.56, 32.64], [-7.79, -5.15, 31.55], [-3.05, -4.36, 31.29], [-5.05, -5.15, 31.03], [-2.94, -5.15, 41.2], [-8.31, -6.72, 40.94], [-6.94, -0.43, 40.67], [-4.87, -1.2, 39.59], [-6.87, -6.72, 39.33], [-8.87, -5.92, 39.07], [-6.8, -0.43, 37.98], [-5.43, -6.72, 37.72], [-4.06, -0.43, 37.46], [-8.73, -5.92, 36.38], [-3.99, -6.72, 36.11], [-5.99, -1.2, 35.85], [-3.93, -0.43, 34.77], [-9.29, -6.72, 34.51], [-1.19, -0.43, 34.24], [-5.86, -1.2, 33.16], [-7.86, -6.72, 32.9], [-3.12, -5.92, 32.64], [-1.05, -0.43, 31.55], [-6.42, -6.72, 31.29], [-5.05, -0.43, 31.03]], "relaxed_positions_A": [[-3.38, -5.33, 7.02], [-5.05, -0.34, 6.8], [-5.05, -3.89, 7.23], [-3.38, -2.31, 7.24], [-5.06, -3.76, 9.31], [-3.37, -5.8, 9.47], [-3.37, -2.16, 9.43], [-5.06, -0.7, 9.6], [-3.37, -2.14, 11.73], [-5.05, -4.16, 11.89], [-5.05, -0.62, 11.89], [-3.37, -6.17, 12.05], [-5.05, -0.54, 14.17], [-3.37, -2.55, 14.33], [-3.37, -6.09, 14.33], [-5.05, -4.57, 14.49], [-3.37, -6.01, 16.6], [-5.05, -0.95, 16.76], [-5.05, -4.49, 16.76], [-3.37, -2.96, 16.93], [-5.05, -4.4, 19.04], [-3.37, -6.42, 19.2], [-3.37, -2.88, 19.2], [-5.05, -1.36, 19.36], [-3.37, -2.8, 21.48], [-5.05, -4.81, 21.64], [-5.05, -1.28, 21.64], [-3.37, -6.83, 21.8], [-5.05, -1.2, 23.92], [-3.37, -3.21, 24.08], [-3.37, -6.75, 24.08], [-5.05, -5.22, 24.24], [-3.35, -6.69, 26.35], [-5.03, -1.61, 26.54], [-5.03, -5.19, 26.49], [-3.34, -3.66, 26.64], [-5.02, -5.12, 28.77], [-3.27, -0.07, 28.96], [-6.68, -3.6, 28.87], [-4.96, -2.1, 29.11], [-6.75, -5.33, 7.02], [-1.68, -0.34, 6.8], [-8.42, -3.89, 7.23], [-6.75, -2.31, 7.24], [-8.43, -3.76, 9.31], [-6.74, -5.8, 9.47], [-6.74, -2.16, 9.43], [-1.69, -0.7, 9.6], [-6.74, -2.14, 11.73], [-8.42, -4.16, 11.89], [-1.68, -0.62, 11.89], [-6.74, -6.17, 12.05], [-1.68, -0.54, 14.17], [-6.74, -2.55, 14.33], [-6.74, -6.09, 14.33], [-8.42, -4.57, 14.49], [-6.74, -6.01, 16.6], [-1.68, -0.95, 16.76], [-8.42, -4.49, 16.76], [-6.74, -2.96, 16.93], [-8.42, -4.4, 19.04], [-6.74, -6.42, 19.2], [-6.74, -2.88, 19.2], [-1.68, -1.36, 19.36], [-6.74, -2.8, 21.48], [-8.42, -4.81, 21.64], [-1.68, -1.28, 21.64], [-6.74, -6.83, 21.8], [-1.68, -1.2, 23.92], [-6.74, -3.21, 24.08], [-6.74, -6.75, 24.08], [-8.42, -5.22, 24.24], [-6.71, -6.7, 26.33], [-1.66, -1.64, 26.51], [-8.4, -5.2, 26.51], [-6.69, -3.64, 26.69], [-8.34, -5.16, 28.75], [-3.37, -7.09, 28.98], [-3.34, -3.65, 28.85], [-1.66, -2.17, 28.99], [-2.97, -0.39, 41.14], [-1.6, -1.95, 40.88], [-3.6, -2.75, 40.61], [-8.27, -3.52, 39.53], [-6.9, -1.95, 39.27], [-2.16, -1.16, 39.01], [-3.46, -2.75, 37.92], [-5.46, -1.95, 37.66], [-7.46, -2.75, 37.4], [-2.02, -1.16, 36.32], [-4.02, -1.95, 36.05], [-2.65, -3.52, 35.79], [-7.35, -2.75, 34.69], [-2.6, -1.95, 34.44], [-4.56, -2.78, 34.15], [-2.5, -3.5, 33.07], [-1.15, -1.99, 32.81], [-3.18, -1.15, 32.55], [-4.72, -2.63, 31.14], [-6.63, -1.87, 31.41], [-1.77, -2.52, 30.89], [-6.34, -2.75, 41.14], [-4.97, -4.31, 40.88], [-6.97, -5.11, 40.61], [-4.9, -5.88, 39.53], [-3.53, -4.31, 39.27], [-5.53, -3.52, 39.01], [-6.83, -5.11, 37.92], [-8.83, -4.31, 37.66], [-4.09, -5.11, 37.4], [-5.39, -3.52, 36.32], [-7.39, -4.31, 36.05], [-6.02, -5.88, 35.79], [-3.96, -5.09, 34.69], [-5.99, -4.27, 34.45], [-7.95, -5.09, 34.19], [-5.82, -5.83, 33.17], [-4.51, -4.23, 32.61], [-6.57, -3.59, 32.45], [-8.19, -5.09, 30.76], [-3.21, -4.1, 31.32], [-5.1, -5.16, 30.82], [-2.97, -5.11, 41.14], [-8.34, -6.67, 40.88], [-6.97, -0.39, 40.61], [-4.9, -1.16, 39.53], [-6.9, -6.67, 39.27], [-8.9, -5.88, 39.01], [-6.83, -0.39, 37.92], [-5.46, -6.67, 37.66], [-4.09, -0.39, 37.4], [-8.76, -5.88, 36.32], [-4.02, -6.67, 36.05], [-6.02, -1.16, 35.79], [-3.97, -0.4, 34.72], [-9.33, -6.65, 34.45], [-1.21, -0.39, 34.21], [-5.92, -1.19, 33.2], [-7.82, -6.58, 32.87], [-3.06, -5.8, 32.55], [-1.17, -0.27, 31.67], [-6.62, -6.39, 31.49], [-5.15, -0.35, 31.23]], "largest_force_eV_per_A": 0.056}, "notes_on_the_results": {"warnings": ["The Fermi level has reached r²SCAN's own conduction band, whose carriers hold it back, so the barriers are less sure. The edges are read just behind the relaxed atoms."]}, "run_times": ["structure search with the learned potential PET-MAD and D3 (143 atoms): 200 s on 16 vCPUs (Intel Xeon).", "r²SCAN+rVV10 potentials and edges of a bulk crystal in our DFT code (4 atoms): 5 s on 16 vCPUs (AMD EPYC).", "HSE06 band edges of a bulk crystal in our DFT code (4 atoms): 13 s on 16 vCPUs (AMD EPYC).", "r²SCAN+rVV10 relaxation of a slab in our DFT code, 3 runs (63 to 143 atoms): 82 to 2,779 s each on 16 vCPUs (Intel Xeon).", "r²SCAN+rVV10 single point of a slab in our DFT code (143 atoms): 1,330 s on 60 vCPUs (Intel Xeon).", "r²SCAN+rVV10 single point of a slab in our DFT code, 2 runs (63 to 80 atoms): 124 to 222 s each on 16 vCPUs (Intel Xeon)."]}